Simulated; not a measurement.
{"formula": "Ca3B6O11(OH)2", "space_group": "P-1", "property": "orbital make-up of the electronic states", "method": {"name": "r²SCAN, with Löwdin's projections of the states", "program": "our DFT code", "known_error": "In our tests on 61 crystals, our DFT code and VASP agreed within 0.05 eV on a centre and 1 point on a share nine times in ten, but another choice of orbitals often changes a share by 10 to 60% of itself, and typically moves a centre by 0.1 eV, or by 0.3 for an early metal's d and 0.7 for a metal's p."}, "notes": ["Our DFT code projects the states on free atoms' orbitals, made orthogonal by Löwdin's method, and our own script averages over energy, so counts and shares are approximate.", "A shell's centre is the mean energy of the middle 80% of its filled states, over all its element's atoms, and its marks are the means around their 10% and 90% points. Its count includes its share of the bonds, so a formally empty shell has one too.", "What a shell has below the lowest energy that is counted, as in the 2s bands of N, O and F, is left out, so its count can be short.", "Energies are from the valence-band top, and states are counted down to −12 eV. A shell may have gaps between its marks, so its centre is a mean and needn't be a level. Weight in a distant band can pull a mark far out, and the centre too.", "The shares of the highest filled and the lowest empty state are means over any states that are degenerate with them. Those within 0.3 eV can differ, since a flatter band nearby can outweigh that state.", "The empty d shell of Ca is projected on for the shares, and not for the counts.", "The d shell of Ca is wide enough to take in part of the neighbours' states, so its weight in the filled states can be too high.", "The remaining notes are on the crystal's structure and ground state.", "The gap in r²SCAN is typically 20 to 30% too narrow, by our tests."], "caution": "Some of these results are doubtful; see the notes after them.", "structure": {"cell": {"a": 6.469, "b": 6.469, "c": 10.91, "alpha": 94.73, "beta": 91.57, "gamma": 94.19}, "sites": [["Ca", "2i", 0.1179, 0.4192, 0.2346], ["Ca", "2i", 0.2251, 0.8791, 0.9771], ["Ca", "2i", 0.2636, 0.1744, 0.5246], ["H", "2i", 0.1399, 0.7432, 0.4058], ["H", "2i", 0.1677, 0.017, 0.7522], ["B", "2i", 0.1436, 0.9562, 0.2715], ["B", "2i", 0.2644, 0.3179, 0.9484], ["B", "2i", 0.2783, 0.6032, 0.5614], ["B", "2i", 0.3588, 0.5583, 0.7836], ["B", "2i", 0.4531, 0.7579, 0.1987], ["B", "2i", 0.4845, 0.8845, 0.6991], ["O", "2i", 0.0388, 0.9596, 0.7841], ["O", "2i", 0.0726, 0.8702, 0.3883], ["O", "2i", 0.1334, 0.2412, 0.0296], ["O", "2i", 0.2179, 0.5108, 0.4509], ["O", "2i", 0.226, 0.4918, 0.8854], ["O", "2i", 0.2298, 0.5016, 0.6663], ["O", "2i", 0.2322, 0.8023, 0.1866], ["O", "2i", 0.2908, 0.1343, 0.3058], ["O", "2i", 0.3932, 0.795, 0.5758], ["O", "2i", 0.3976, 0.7805, 0.7997], ["O", "2i", 0.4373, 0.1025, 0.7051], ["O", "2i", 0.4415, 0.2096, 0.9214], ["O", "2i", 0.4538, 0.5437, 0.2204]], "relaxed_in": "r²SCAN", "starting_structure": "a guess, made by putting other elements into another crystal's structure, and relaxing or resizing it with learned potentials"}, "values": {"filled_shells": {"H 1s": {"electrons_per_atom": 0.4, "centre_eV": -6.51, "lower_mark_eV": -8.5, "upper_mark_eV": -3.3}, "B 2p": {"electrons_per_atom": 1.1, "centre_eV": -5.19, "lower_mark_eV": -7.6, "upper_mark_eV": -2.5}, "O 2p": {"electrons_per_atom": 5.0, "centre_eV": -2.99, "lower_mark_eV": -7.1, "upper_mark_eV": -0.6}}, "shares_within_0.3_eV_of_the_valence_band_top_percent": {"O 2p": 96, "Ca 3d": 1, "B 2p": 1, "the rest": 2}, "shares_within_0.3_eV_of_the_conduction_band_bottom_percent": {"Ca 3d": 47, "O 2p": 6, "B 2p": 5, "H 1s": 2, "the rest": 40}, "shares_of_the_highest_filled_state_percent": {"O 2p": 97, "Ca 3d": 1, "B 2p": 1, "the rest": 2}, "shares_of_the_lowest_empty_state_percent": {"Ca 3d": 19, "H 1s": 3, "O 2p": 3, "B 2p": 1, "the rest": 74}}, "ground_state": {"method": "r²SCAN", "program": "our DFT code", "energy_above_hull_meV_per_atom": 0, "magnetic_order": "none"}, "notes_on_the_results": {"notes": ["The rest of the states lies in shells that aren't named, such as most elements' outer s, or in no orbital, as between the atoms. At the conduction-band bottom it is so large that the named shells are a poor description. Most metals' empty p shells aren't projected on, so their neighbours' counts and shares take in part of that weight."]}, "run_times": {"this_property": ["Our DFT code, r²SCAN single point with density of states, 2 runs (48 atoms, 48 k-points, 405-point k-mesh for the density of states): 3.3 to 3.9 min each on 16 vCPUs (Intel Xeon).", "Of these, the runs added for the analysis of the shells (methods run: r²SCAN) used 62 vCPU-minutes.", "Of these, the runs added for the analysis of the band edges (methods run: r²SCAN) used 52 vCPU-minutes.", "A calculation may also rest on runs that weren't added for it."]}}